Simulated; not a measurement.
{"formula": "MgSnTeO6", "space_group": "P321", "property": "lattice thermal conductivity", "of": {"temperature_K": 300}, "method": {"name": "the phonons' Boltzmann equation with three-phonon, four-phonon and isotope scattering, and wave-like tunnelling between branches, on forces from r²SCAN", "program": "The DFT code, phono3py 4.13 and FourPhonon 1.3, with our own scripts for the force constants", "known_error": "In our test of r²SCAN near 300 K on 44 crystals that are bonded in three dimensions, it lay typically 13% above single crystals' measured values and 50% above polycrystals', and one in ten was off by a factor of 2."}, "notes": ["The crystal is taken as perfectly ordered, and any mixing of its elements on one kind of site, as in a solid solution, would usually lower the conductivity, and greatly if their masses differ widely.", "The conductivity is a mean over directions, for the perfect lattice as it is at 0 K, whether or not that survives to this temperature.", "The force constants were fitted to the forces in 52 randomly displaced supercells, with Born charges found by perturbation theory with r²SCAN.", "The strongest bonds set the cubic forces' share, which says little of a loosely held atom.", "The carriers' medians are weighted by the heat that each mode carries, and that of the free path needn't be the product of the other two. These medians follow whichever modes still carry the heat, so more scattering can raise them.", "Branches are counted from the lowest at each wavevector.", "The phonons' mesh has 225 wavevectors, and a listed mode's share of the heat is that of all its equivalent wavevectors together. The modes nearest Γ also stand for the longer waves that the mesh misses, so their shares, and those of the lowest frequencies, depend on the mesh.", "Tunnelling between branches is in the conductivity, and is left out of the shares of the heat and of the medians.", "An element's sites are numbered in the order in which the structure lists them.", "Wavevectors q are in the reciprocal axes of the conventional cell.", "The values leave out spin–orbit coupling.", "The remaining notes are on the crystal's structure and ground state.", "The gap in r²SCAN is typically 20 to 30% too narrow, by our tests."], "structure": {"cell": {"a": 8.748, "c": 4.696}, "sites": [["Mg", "3e", 0.3669, 0, 0], ["Sn", "3f", 0.6979, 0, 0.5], ["Te", "1a", 0, 0, 0], ["Te", "2d", "1/3", "2/3", 0.4879], ["O", "6g", 0.0937, 0.2105, 0.2246], ["O", "6g", 0.1227, 0.5845, 0.2639], ["O", "6g", 0.2211, 0.454, 0.7173]], "relaxed_in": "r²SCAN", "starting_structure": "a guess, made by putting other elements into another crystal's structure, and relaxing or resizing it with learned potentials"}, "values": {"conductivity_W_per_m_K": 8.5, "conductivity_by_axis_W_per_m_K": {"a": 8.8, "b": 8.8, "c": 7.8}, "isotopically_pure_conductivity_W_per_m_K": 8.7, "conductivity_in_100_nm_grains_W_per_m_K": 4.6, "frequency_below_which_heat_is_carried_in_100_nm_grains_cm-1": {"50%": 76, "90%": 173}, "percent_of_heat_by_the_lowest_three_branches_in_100_nm_grains": 67, "lattice_thermal_diffusivity_mm2_per_s": 3.3, "isochoric_heat_capacity_MJ_per_m3_K": 2.59, "heat_carriers": {"median_free_path_nm": 82, "median_speed_km_per_s": 3.3, "median_lifetime_ps": 21, "percent_of_heat_capacity_that_carries_half_the_heat": 0.5}, "frequency_below_which_heat_is_carried_cm-1": {"50%": 60, "90%": 124}, "percent_of_heat_by_frequency_cm-1": {"0 to 40": 21, "40 to 60": 19, "60 to 80": 31, "80 to 100": 9, "100 to 120": 9, "120 to 140": 4, "140 to 160": 1, "160 to 180": 1, "180 to 200": 0, "over 200": 5}, "percent_of_heat_by_branch": {"1": 26, "2": 28, "3": 26, "4": 3, "5": 2, "6": 3, "7 to 81": 12}, "modes_that_carry_the_most_heat": [{"branch": 3, "at": "q = (1/5, 0, 0)", "equivalent_wavevectors": 6, "frequency_cm-1": 60, "speed_km_per_s": 6.6, "lifetime_ps": 30, "percent_of_heat": 10.5}, {"branch": 2, "at": "q = (1/5, 0, 0)", "equivalent_wavevectors": 6, "frequency_cm-1": 33, "speed_km_per_s": 3.7, "lifetime_ps": 58, "percent_of_heat": 6.4}, {"branch": 1, "at": "q = (0, 1/5, 1/9)", "equivalent_wavevectors": 6, "frequency_cm-1": 40, "speed_km_per_s": 3.3, "lifetime_ps": 85, "percent_of_heat": 6.4}, {"branch": 2, "at": "q = (0, 1/5, 1/9)", "equivalent_wavevectors": 6, "frequency_cm-1": 45, "speed_km_per_s": 3.6, "lifetime_ps": 63, "percent_of_heat": 5.6}, {"branch": 3, "at": "q = (1/5, 0, 1/9)", "equivalent_wavevectors": 6, "frequency_cm-1": 76, "speed_km_per_s": 5.9, "lifetime_ps": 19, "percent_of_heat": 4.4}, {"branch": 3, "at": "q = (0, 0, 1/9)", "equivalent_wavevectors": 2, "frequency_cm-1": 44, "speed_km_per_s": 5.5, "lifetime_ps": 43, "percent_of_heat": 3.3}, {"branch": 2, "at": "q = (1/5, 1/5, 0)", "equivalent_wavevectors": 6, "frequency_cm-1": 58, "speed_km_per_s": 3.5, "lifetime_ps": 41, "percent_of_heat": 3.0}, {"branch": 1, "at": "q = (1/5, 0, 0)", "equivalent_wavevectors": 6, "frequency_cm-1": 32, "speed_km_per_s": 3.6, "lifetime_ps": 28, "percent_of_heat": 3.0}], "heat_capacity_weighted_anharmonic_linewidth_percent_of_frequency": 1.1, "cubic_forces_at_classical_thermal_displacements_percent_of_harmonic": 13, "four_phonon_percent_of_heat_carrying_phonons_scattering": 2, "tunnelling_percent_of_conductivity": 4}, "ground_state": {"method": "r²SCAN", "program": "dft", "energy_above_hull_meV_per_atom": 0, "magnetic_order": "none"}, "notes_on_the_results": {"notes": ["The conductivity would be 2% higher without four-phonon scattering, and unchanged in the relaxation-time approximation.", "Our own correction for the longest sound waves, which phono3py's mesh samples poorly, gives 19% of the conductivity.", "The grains' walls are taken to scatter every phonon. The conductivity in grains includes 0.36 W/(m K) of tunnelling, which was calculated again with the walls' scattering added to the modes' widths.", "Tunnelling isn't calculated again for the mean values without four-phonon scattering and with one isotope of each element, but is held at 0.35 W/(m K).", "By the fitted force constants, the lowest optical mode at Γ is 114 cm⁻¹, moving the atoms mostly perpendicular to c, with 54% of its kinetic energy on Sn, 33% on Te (26% on Te2) and 13% on O; and the lowest mode of the waves that double the cell, at M, is 72 cm⁻¹, moving the atoms mostly along c, with 43% of its kinetic energy on Sn, 31% on Te (24% on Te1) and 23% on O (13% on O1). A mode can be low because its atoms are heavy, so these shares needn't show which atom is held most loosely.", "A separate calculation of its harmonic spectrum, by frozen waves, found no imaginary mode at its own wavevectors."]}, "run_times": {"this_property": ["Drawing of randomly displaced supercells: 3 s on 4 vCPUs (AMD EPYC).", "r²SCAN single point, 56 runs: from 8 s (81 atoms, 4 k-points) to 32 s (135 atoms, 2×2×2 k-mesh) on 16 vCPUs (AMD EPYC), summing to 15 min.", "r²SCAN DFPT permittivity and Born charges with their ground state (27 atoms, 36 k-points, further k-points of its own for the field's response): 30 s on 16 vCPUs (AMD EPYC).", "phono3py and FourPhonon, phonon Boltzmann transport with three-phonon scattering and randomly sampled four-phonon processes, after a fit of force constants to given forces (27 atoms, 225 three-phonon q-points): 4.0 min on 16 vCPUs (AMD EPYC).", "Together these used 5.1 vCPU-hours."]}}